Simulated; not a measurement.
{"series": "The 180° wall on (10-10), the zigzag inversion boundary IDB*, in AlN with about 50% of its Al replaced, in arrangement 2", "what_changes": "the guests", "about": "These values are gathered from the members' own records, and the series may have further members that aren't given here. A pair of members is compared in the methods that have both. The methods disagree on it if two put it in opposite orders, each by more than any stated margin, and it's otherwise too close to tell if one is within that margin. Signs are counted likewise. A percentage is null where the mean size is within the margin. Agreement between methods doesn't show that they're right.", "quantities": [{"quantity": "the wall's energy, in mJ/m²", "methods_and_checks": ["Plane-wave PAW DFT at 0 K in the DFT code. The structures are r²SCAN+rVV10's, and the other methods are single points on those, scaled to their own lattices. No directly measured wall energy was found to check these against."], "members": [{"member": "Ga", "r²SCAN+rVV10": 305.0, "r²SCAN": 290.0, "PBEsol": 291.0, "LDA": 311.0, "HSE06": 287.0}, {"member": "Sc", "r²SCAN+rVV10": 73.0, "r²SCAN": 71.0, "PBEsol": 72.0, "LDA": 76.0, "HSE06": 68.0}], "agreement": {"margin": 10.0, "all methods": {"on_each_member's_sign": {"agree": 2, "disagree": 0}, "on_each_pair's_order": {"agree": 1, "disagree": 0}}, "r²SCAN against r²SCAN+rVV10": {"on_each_member's_sign": {"agree": 2, "disagree": 0}, "on_each_pair's_order": {"agree": 1, "disagree": 0}, "mean_difference": -8.5, "mean_absolute_difference_as_percent_of_the_mean_size": 4.5, "mean_absolute_difference_in_changes_between_members_as_percent_of_their_mean_size": 5.6}, "PBEsol against r²SCAN+rVV10": {"on_each_member's_sign": {"agree": 2, "disagree": 0}, "on_each_pair's_order": {"agree": 1, "disagree": 0}, "mean_difference": -7.5, "mean_absolute_difference_as_percent_of_the_mean_size": 4.0, "mean_absolute_difference_in_changes_between_members_as_percent_of_their_mean_size": 5.6}, "LDA against r²SCAN+rVV10": {"on_each_member's_sign": {"agree": 2, "disagree": 0}, "on_each_pair's_order": {"agree": 1, "disagree": 0}, "mean_difference": 4.5, "mean_absolute_difference_as_percent_of_the_mean_size": 2.4, "mean_absolute_difference_in_changes_between_members_as_percent_of_their_mean_size": 1.3}, "HSE06 against r²SCAN+rVV10": {"on_each_member's_sign": {"agree": 2, "disagree": 0}, "on_each_pair's_order": {"agree": 1, "disagree": 0}, "mean_difference": -11.5, "mean_absolute_difference_as_percent_of_the_mean_size": 6.1, "mean_absolute_difference_in_changes_between_members_as_percent_of_their_mean_size": 5.6}}}, {"quantity": "the mean barrier to one step of the wall, in mJ/m²", "methods_and_checks": ["Plane-wave PAW DFT at 0 K in the DFT code. The structures are r²SCAN+rVV10's, and the other methods are single points on those, scaled to their own lattices. These barriers are for a periodic cell, and none has been checked against a measurement. In AlN eight defects' effects on one changed by 100% of their mean size, on average, in a cell of twice the area. The wall was held flat, so that all the rows of atoms in one plane reverse together. A wall that moves row by row meets lower barriers."], "members": [{"member": "Ga", "r²SCAN+rVV10": 576.0, "r²SCAN": 574.0, "PBEsol": 534.0, "LDA": 563.0, "HSE06": 574.0}, {"member": "Sc", "r²SCAN+rVV10": 169.0, "r²SCAN": 172.0, "PBEsol": 143.0, "LDA": 150.0, "HSE06": 166.0}], "agreement": {"margin": 10.0, "all methods": {"on_each_member's_sign": {"agree": 2, "disagree": 0}, "on_each_pair's_order": {"agree": 1, "disagree": 0}}, "r²SCAN against r²SCAN+rVV10": {"on_each_member's_sign": {"agree": 2, "disagree": 0}, "on_each_pair's_order": {"agree": 1, "disagree": 0}, "mean_difference": 0.5, "mean_absolute_difference_as_percent_of_the_mean_size": 0.7, "mean_absolute_difference_in_changes_between_members_as_percent_of_their_mean_size": 1.2}, "PBEsol against r²SCAN+rVV10": {"on_each_member's_sign": {"agree": 2, "disagree": 0}, "on_each_pair's_order": {"agree": 1, "disagree": 0}, "mean_difference": -34.0, "mean_absolute_difference_as_percent_of_the_mean_size": 9.1, "mean_absolute_difference_in_changes_between_members_as_percent_of_their_mean_size": 3.9}, "LDA against r²SCAN+rVV10": {"on_each_member's_sign": {"agree": 2, "disagree": 0}, "on_each_pair's_order": {"agree": 1, "disagree": 0}, "mean_difference": -16.0, "mean_absolute_difference_as_percent_of_the_mean_size": 4.3, "mean_absolute_difference_in_changes_between_members_as_percent_of_their_mean_size": 1.5}, "HSE06 against r²SCAN+rVV10": {"on_each_member's_sign": {"agree": 2, "disagree": 0}, "on_each_pair's_order": {"agree": 1, "disagree": 0}, "mean_difference": -2.5, "mean_absolute_difference_as_percent_of_the_mean_size": 0.7, "mean_absolute_difference_in_changes_between_members_as_percent_of_their_mean_size": 0.2}}}]}